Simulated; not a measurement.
{"formula": "Pd3Pt2Al", "space_group": "Cmmm", "property": "Bader charges", "method": {"name": "r²SCAN, with Bader's analysis of the density", "program": "our DFT code", "known_error": "In our tests on over 100 crystals, our DFT code's and VASP's mean charges of an element differed by 0.01 e in the median, and by about 0.3 e at most, in perchlorates, where our DFT code's match a calculation with all the electrons."}, "notes": ["Sites are numbered by element in the order of the structure's list, and are given only where an element's atoms differ by 0.05 e or more.", "A Bader charge is not an oxidation state: in a salt it's usually smaller, and in an alloy it also counts how the atoms share the space.", "Our own script averages the atoms' charges, and gives any maximum of the density on a bond between two like atoms of a non-metal or metalloid to those atoms.", "Electrons between the atoms, as in an electride, count as an atom's unless the density has a maximum there.", "The values leave out spin–orbit coupling."], "values": {"mean_charges_e": {"Pd": -0.25, "Pt": -0.65, "Al": 2.03}, "charges_of_unlike_sites_e": {"Pd1": -0.33, "Pd2": -0.2}, "mean_basin_volumes_Å3": {"Pd": 15.3, "Pt": 18.2, "Al": 5.8}}, "structure": {"cell": {"a": 3.923, "b": 11.481, "c": 3.916}, "sites": [["Pd", "2a", 0, 0, 0], ["Pd", "4j", 0, 0.1623, 0.5], ["Pt", "4i", 0, 0.337, 0], ["Al", "2c", 0.5, 0, 0.5]], "relaxed_in": "r²SCAN", "starting_structure": "a guess, made by putting other elements into another crystal's structure, and relaxing or resizing it with learned potentials"}, "ground_state": {"method": "r²SCAN", "program": "our DFT code", "energy_above_hull_meV_per_atom": 9, "magnetic_order": "none"}, "run_times": {"this_property": ["Our DFT code, r²SCAN single point with Bader charges (6 atoms, 972 k-points): 24 s on 4 vCPUs (AMD EPYC)."]}}